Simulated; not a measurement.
{"formula": "La3Y5O12", "space_group": "P1", "property": "orbital make-up of the electronic states", "method": {"name": "r²SCAN, with Löwdin's projections of the states", "program": "our DFT code", "known_error": "In our tests on 61 crystals, our DFT code and VASP agreed within 0.05 eV on a centre and 1 point on a share nine times in ten, but another choice of orbitals often changes a share by 10 to 60% of itself, and typically moves a centre by 0.1 eV, or by 0.3 for an early metal's d and 0.7 for a metal's p."}, "notes": ["Our DFT code projects the states on free atoms' orbitals, made orthogonal by Löwdin's method, and our own script averages over energy, so counts and shares are approximate.", "A shell's centre is the mean energy of the middle 80% of its filled states, over all its element's atoms, and its marks are the means around their 10% and 90% points. Its count includes its share of the bonds, so a formally empty shell has one too.", "What a shell has below the lowest energy that is counted, as in the 2s bands of N, O and F, is left out, so its count can be short.", "Energies are from the valence-band top, and states are counted down to −12 eV. A shell may have gaps between its marks, so its centre is a mean and needn't be a level. Weight in a distant band can pull a mark far out, and the centre too.", "The shares of the highest filled and the lowest empty state are means over any states that are degenerate with them. Those within 0.3 eV can differ, since a flatter band nearby can outweigh that state.", "The d shells of La and Y are wide enough to take in part of the neighbours' states, so their weight in the filled states can be too high.", "The f shell of La is empty in the free atom, so its count is mixed in from other states, and its weight in the filled states depends much on the projection.", "r²SCAN puts the empty f levels of La too low, so their share of the lowest empty states can be too high.", "The remaining notes are on the crystal's structure and ground state.", "The gap in r²SCAN is typically 20 to 30% too narrow, by our tests."], "caution": "Some of these results are doubtful; see the notes after them.", "structure": {"cell": {"a": 9.408, "b": 9.441, "c": 9.445, "alpha": 109.57, "beta": 109.27, "gamma": 109.32}, "sites": [["La", "1a", 0, 0, 0], ["La", "1a", 0.0273, 0.7492, 0.2207], ["La", "1a", 0.2251, 0.9698, 0.6977], ["La", "1a", 0.2866, 0.4686, 0.254], ["La", "1a", 0.5058, 0.9419, 0.4379], ["La", "1a", 0.7777, 0.4645, 0.7449], ["Y", "1a", 0.0022, 0.4958, 0.5035], ["Y", "1a", 0.2469, 0.2236, 0.4767], ["Y", "1a", 0.2548, 0.7129, 0.9662], ["Y", "1a", 0.468, 0.6835, 0.724], ["Y", "1a", 0.5, 0.4378, 0.9396], ["Y", "1a", 0.5421, 0.2554, 0.2214], ["Y", "1a", 0.7157, 0.9709, 0.1839], ["Y", "1a", 0.7513, 0.2195, 0.9732], ["Y", "1a", 0.7532, 0.7172, 0.4664], ["Y", "1a", 0.9682, 0.1847, 0.7167], ["O", "1a", 0.0151, 0.2586, 0.9928], ["O", "1a", 0.022, 0.7472, 0.9556], ["O", "1a", 0.0258, 0.4427, 0.7256], ["O", "1a", 0.2104, 0.4478, 0.4688], ["O", "1a", 0.2231, 0.2382, 0.7197], ["O", "1a", 0.2451, 0.6814, 0.1925], ["O", "1a", 0.2619, 0.7468, 0.7418], ["O", "1a", 0.2917, 0.0027, 0.4836], ["O", "1a", 0.2969, 0.2114, 0.246], ["O", "1a", 0.4805, 0.9882, 0.1924], ["O", "1a", 0.4921, 0.1882, 0.9511], ["O", "1a", 0.4953, 0.6878, 0.9842], ["O", "1a", 0.5096, 0.4567, 0.701], ["O", "1a", 0.5253, 0.4937, 0.2019], ["O", "1a", 0.5347, 0.7277, 0.5227], ["O", "1a", 0.7065, 0.9496, 0.9294], ["O", "1a", 0.7193, 0.1854, 0.7108], ["O", "1a", 0.7424, 0.4787, 0.4911], ["O", "1a", 0.7683, 0.9591, 0.4349], ["O", "1a", 0.7707, 0.4805, 0.0073], ["O", "1a", 0.798, 0.2522, 0.2419], ["O", "1a", 0.9768, 0.9456, 0.7268], ["O", "1a", 0.98, 0.9919, 0.2482], ["O", "1a", 0.9807, 0.6994, 0.435]], "relaxed_in": "r²SCAN", "starting_structure": "a guess, made by putting other elements into another crystal's structure, and relaxing or resizing it with learned potentials"}, "values": {"filled_shells": {"La 5d": {"electrons_per_atom": 1.2, "centre_eV": -1.87, "lower_mark_eV": -2.6, "upper_mark_eV": -0.8}, "La 4f": {"electrons_per_atom": 0.2, "centre_eV": -0.97, "lower_mark_eV": -2.1, "upper_mark_eV": -0.2}, "Y 4d": {"electrons_per_atom": 1.2, "centre_eV": -1.85, "lower_mark_eV": -2.6, "upper_mark_eV": -0.8}, "O 2p": {"electrons_per_atom": 4.9, "centre_eV": -1.34, "lower_mark_eV": -2.4, "upper_mark_eV": -0.3}}, "shares_within_0.3_eV_of_the_valence_band_top_percent": {"O 2p": 90, "La 4f": 2, "Y 4d": 2, "La 5d": 1, "the rest": 5}, "shares_within_0.3_eV_of_the_conduction_band_bottom_percent": {"Y 4d": 17, "La 5d": 13, "La 4f": 10, "O 2p": 9, "the rest": 51}, "shares_of_the_highest_filled_state_percent": {"O 2p": 90, "La 4f": 2, "Y 4d": 1, "the rest": 6}, "shares_of_the_lowest_empty_state_percent": {"Y 4d": 15, "La 5d": 11, "La 4f": 9, "O 2p": 7, "the rest": 59}}, "ground_state": {"method": "r²SCAN", "program": "our DFT code", "energy_above_hull_meV_per_atom": 26, "magnetic_order": "none"}, "notes_on_the_results": {"notes": ["The rest of the states lies in shells that aren't named, such as most elements' outer s, or in no orbital, as between the atoms. At the conduction-band bottom it is so large that the named shells are a poor description. Most metals' empty p shells aren't projected on, so their neighbours' counts and shares take in part of that weight."]}, "run_times": {"this_property": ["Our DFT code, r²SCAN single point with density of states (40 atoms, 4×4×4 k-mesh, 392-point k-mesh for the density of states): 14 min on 16 vCPUs (AMD EPYC)."]}}